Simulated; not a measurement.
{"formula": "Tl3RuO7", "space_group": "Pbam", "property": "magnetic ground state among collinear orders", "method": {"name": "r²SCAN", "program": "dft", "known_error": "On oxides and halides that come out as metals without a U in our tests, it told rightly whether a magnet has a net moment or is an antiferromagnet in 25 of 44, and gave moments to 32 of 38 that have no magnetic order. Its competing phases and elements may have used any of our builds. Put on one zero, their energies agreed within 0.13 meV per atom in nine of ten, but about one magnetic run in fifty ended in another state."}, "notes": ["The moments are spins alone, and a site's is that within a sphere whose radius is about 0.4 of its atom's shortest bond. That holds only a third to three quarters of a 4d or 5d ion's spin.", "A label such as O2 counts that element's sites, in the structure's order.", "The values with spin–orbit coupling rest on a further run, with no atom moved and the spins started along c. All the others leave it out.", "Without a U, r²SCAN can turn an insulating oxide or halide with moments into a metal.", "The magnetic orders were compared without spin–orbit coupling, which is strong on Ru, and can change which is lowest.", "r²SCAN can give a metal moments that are too large, or that the real one lacks, and can choose the wrong order."], "caution": "Some of these results are doubtful; see the notes after them.", "values": {"magnetic_order": "antiferromagnetic", "kind_of_order_is_decided_in_this_method": true, "net_moment_μB_per_formula_unit": 0.0, "site_moments_μB": {"Ru": [1.2, -1.2], "O2": [0.12, -0.12]}, "with_spin_orbit": {"sizes_of_spin_moments_μB": {"Ru": 1.21}}, "without_it_on_the_same_k_points": {"sizes_of_spin_moments_μB": {"Ru": 1.21}}, "list_of_orders": [{"order": "the ground state's order (spins opposed in all of the Ru–Ru pairs at 3.67 Å, none at 6.48 Å, all at 7.44 Å and none at 7.48 Å)", "energy_meV_per_magnetic_atom": -174}, {"order": "spins opposed in all of the Ru–Ru pairs at 3.67 Å, half at 6.48 Å, half at 7.44 Å and none at 7.48 Å", "energy_meV_per_magnetic_atom": -174}, {"order": "spins opposed in all of the Ru–Ru pairs at 3.67 Å, all at 6.48 Å, none at 7.44 Å and none at 7.48 Å", "energy_meV_per_magnetic_atom": -174}, {"order": "spins opposed in all of the Ru–Ru pairs at 3.67 Å, half at 6.48 Å, half at 7.44 Å and all at 7.48 Å", "energy_meV_per_magnetic_atom": -160}, {"order": "parallel spins (0.9 μB on Ru)", "energy_meV_per_magnetic_atom": 0}]}, "structure": {"cell": {"a": 7.468, "b": 10.578, "c": 3.666}, "sites": [["Tl", "2a", 0, 0, 0], ["Tl", "4h", 0.229, 0.2397, 0.5], ["Ru", "2c", 0, 0.5, 0], ["O", "2d", 0, 0.5, 0.5], ["O", "4g", 0.1418, 0.3478, 0], ["O", "4g", 0.2254, 0.6027, 0], ["O", "4h", 0.0343, 0.8662, 0.5]], "relaxed_in": "r²SCAN", "starting_structure": "a guess, made by putting other elements into another crystal's structure, and relaxing or resizing it with learned potentials"}, "ground_state": {"method": "r²SCAN", "program": "dft", "energy_above_hull_meV_per_atom": 0}, "notes_on_the_results": {"notes": ["By their coarse meshes of k-points, the list's energies can be several meV off.", "Spins are opposed in all of the Ru–Ru pairs at 3.67 Å. The spins form alternating (001) layers, 3.7 Å apart. The pairs that O bridges at over 140° are Ru–O–Ru at 3.67 Å (180°), all opposed.", "This is the lowest state found from 11 collinear starts. The list's distances and energies, per Ru, are from rougher runs with fewer k-points, on the structure relaxed from parallel spins. With the two compared states relaxed and with the full k-points, this state lies 185 meV per Ru below parallel spins. The list leaves out further states, from −78 up."]}}